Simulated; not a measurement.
{"formula": "PdHfSe2", "space_group": "P2_1/c", "property": "orbital make-up of the electronic states", "method": {"name": "r²SCAN+rVV10, with Löwdin's projections of the states", "program": "our DFT code", "known_error": "In our tests on 61 crystals, our DFT code and VASP agreed within 0.05 eV on a centre and 1 point on a share nine times in ten, but another choice of orbitals often changes a share by 10 to 60% of itself, and typically moves a centre by 0.1 eV, or by 0.3 for an early metal's d and 0.7 for a metal's p."}, "notes": ["Our DFT code projects the states on free atoms' orbitals, made orthogonal by Löwdin's method, and our own script averages over energy, so counts and shares are approximate.", "A shell's centre is the mean energy of the middle 80% of its filled states, over all its element's atoms, and its marks are the means around their 10% and 90% points. Its count includes its share of the bonds, so a formally empty shell has one too.", "Energies are from the valence-band top, and states are counted down to −12 eV, or −17 for Hf 5d and Se 4p. A shell may have gaps between its marks, so its centre is a mean and needn't be a level. Weight in a distant band can pull a mark far out, and the centre too.", "The shares of the highest filled and the lowest empty state are means over any states that are degenerate with them. Those within 0.3 eV can differ, since a flatter band nearby can outweigh that state.", "The rest of the states lies in shells that aren't named, such as most elements' outer s, or in no orbital, as between the atoms. Most metals' empty p shells aren't projected on, so their neighbours' counts and shares take in part of that weight.", "These states are calculated without spin–orbit coupling, which would split Hf 5d and Se 4p."], "caution": "The crystal's structure or ground state is in some doubt; see the notes after the results.", "structure": {"cell": {"a": 7.533, "b": 6.714, "c": 8.279, "beta": 117.64}, "sites": [["Pd", "4e", 0.1126, 0.1634, 0.0598], ["Hf", "4e", 0.0476, 0.5495, 0.8156], ["Se", "4e", 0.2236, 0.7048, 0.1688], ["Se", "4e", 0.318, 0.2324, 0.3955]], "relaxed_in": "r²SCAN+rVV10", "starting_structure": "a guess, made by putting other elements into a known structure and scaling its cell"}, "values": {"filled_shells": {"Pd 4d": {"electrons_per_atom": 9.1, "centre_eV": -3.34, "lower_mark_eV": -5.1, "upper_mark_eV": -1.3}, "Hf 5d": {"electrons_per_atom": 2.8, "centre_eV": null, "lower_mark_eV": null, "upper_mark_eV": -1.1}, "Se 4p": {"electrons_per_atom": 4.5, "centre_eV": -3.28, "lower_mark_eV": -5.4, "upper_mark_eV": -1.0}}, "shares_within_0.3_eV_of_the_valence_band_top_percent": {"Se 4p": 56, "Pd 4d": 29, "Hf 5d": 9, "the rest": 5}, "shares_within_0.3_eV_of_the_conduction_band_bottom_percent": {"Hf 5d": 73, "Pd 4d": 16, "Se 4p": 8, "the rest": 4}, "shares_of_the_highest_filled_state_percent": {"Se 4p": 59, "Pd 4d": 28, "Hf 5d": 8, "the rest": 5}, "shares_of_the_lowest_empty_state_percent": {"Hf 5d": 76, "Pd 4d": 16, "Se 4p": 4, "the rest": 3}}, "ground_state": {"method": "r²SCAN+rVV10", "program": "our DFT code", "energy_above_hull_meV_per_atom": 170, "magnetic_order": "none"}, "notes_on_the_results": {"notes": ["Part of Hf 5d lies far down, among the s bands, which pull its lower mark down to −9.2 eV, and can pull its centre too, which comes out at −3.43 eV, so neither is given as a value.", "The remaining notes are on the crystal's structure and ground state.", "At its size, the gap in r²SCAN+rVV10 is typically 20 to 40% too narrow, by our tests, and can be under half the real one."]}, "run_times": {"this_property": ["Our DFT code, r²SCAN+rVV10 single point with density of states (16 atoms, 100 k-points, 648-point k-mesh for the density of states): 87 s on 16 vCPUs (AMD EPYC)."]}}